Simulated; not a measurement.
{"property": "local vibrational modes of a defect", "host": "silicon", "formula": "Si", "defect": "S on a site of Si paired with Te on a site of Si", "symbol": "S_Si–Te_Si", "charge": "+2", "space_group_of_the_host": "Fd-3m", "series": ["Local modes of S on a site of Si paired with another defect, in silicon", "Local modes of S_Si–Te_Si in silicon, by charge", "Local modes of S_Si–Te_Si(+2) across hosts"], "method": "Every value is calculated by DFT, and not measured, in the plane-wave PAW program VASP 6.6.1, and is in the meta-GGA r²SCAN unless it's under another method's name. The cell has 216 sites, on the lattice of r²SCAN in our DFT code, with one mean-value k-point, a cutoff of 500 eV and the PAW files S_GW, Si and Te_GW. Its charge has a uniform background, and its forces no correction for that. Each run began with a rough one in PBEsol, from neutral atoms, whose mismatch in charge can set off a BRMIX warning there. The form and spin that it starts from were the lowest at this charge in HSE06, in a search of many sites, shapes and spins in our DFT code, on an earlier build, in which this charge is stable for some Fermi levels. That leaves out states whose carrier spreads into the host's bands. Such a search misses a lower form in about 4% of cases. r²SCAN relaxed that start, and moved the light atom (S#1) by ±0.02 Å along three axes. The other force constants began as the perfect supercell's in r²SCAN, with guessed springs for new bonds. Those that a local mode needs were then calculated, by further moves along it, until at least 95% of it lay along calculated moves. That analysis is by our own code. To compare methods, r²SCAN, the screened hybrid HSE06 and the GGAs PBEsol and RPBE were each set to relax the defect in a cell of 64 sites with one k-point, and to move one light atom there along its stiffest axis. All keep that one lattice. Each method's own would change its values. There is no dispersion term, spin–orbit coupling, temperature or zero-point expansion of the lattice.", "lab_check": "For modes of heavier atoms, r²SCAN passed a check against 45 measured lines in semiconductors, with none in an oxide. It found no mode for one. Its harmonic values of the rest were 2.0% off on average and 9% at worst, and its changes between defects in one host were 8% off, with the right sign in 269 of the 270 that were over 3%. HSE06 was about 2% off, and PBEsol and RPBE 3 to 4% too low. Over both H and heavier atoms, 45 isotope shifts were 4.6% off. Most of the measured lines were read in abstracts, reviews and tables, and no mode in a gap of the host's bands was among them.", "known_error": "In four defects in silicon, a 2×2×2 k-mesh changed the local modes in this cell by at most 1.3%. But it changed the two of H beside Pt by 6% and 25%, and H beside Ag didn't converge on it, so a defect with a deep level and a soft bond can be much further off. Harder PAW files at 950 eV changed 115 defects' modes by 0.5% on average and 7% at most. Moving every atom changed three defects' by at most 0.2%. A mode near a band's edge can count as local in one cell and not in another, and one can be missed if it's weakly localised, above all in a gap, or if it lies mostly on a displaced neighbour. Under 1,000 cm⁻¹ HSE06's values, which come from its forces, are now and then rough. ", "definitions": "A local mode here lies outside the perfect crystal's phonon bands (over 1% above their top, or in a gap and 2.5% clear of them), and has at least 30% of its kinetic energy on the light atoms and their neighbours. The defect's other atoms may have modes of their own, which are given apart, and only where they were calculated and lie over 2% above the bands. The point group is that of the atoms within about 3 Å of the defect, to 0.05 Å. Modes that it makes degenerate are given as one, at their mean, since the cell's shape and its k-points can split them, and can lower the point group too. Wavenumbers are harmonic unless they're called anharmonic, and are for each element's commonest isotope. Whether a mode shows in infrared absorption or Raman scattering isn't calculated. A light atom's force constants and own wavenumbers are with every other atom held, along its three principal axes, and aren't lines of a spectrum. Its quartiles are those of the wavenumbers among which its kinetic energy along that axis is shared once all atoms move. Inside the host's bands these are rough, since they rest mostly on the perfect crystal's force constants, and are no sharp lines. A small v is a vacancy.", "structure_in_r²SCAN": {"shape": "One S lies 0.83 Å from a 4-fold site of Si, with 3 Si at 2.28 to 2.29 Å. One Te lies on a 4-fold site of Si, with 3 Si at 2.57 Å and 1 S at 3.23 Å. Those two atoms are 3.23 Å apart.", "point_group": "C3v", "atoms_Å": {"S#1": "0.000 0.000 0.000", "Si#2": "0.985 -0.987 1.809", "Si#3": "-1.810 -0.986 -0.985", "Si#4": "0.985 1.813 -0.987", "Te#5": "-1.863 1.865 1.860"}, "largest_force_left_eV/Å": 0.008}, "electrons_in_r²SCAN": {"net_spin_μB": 0, "least_gap_within_one_spin_at_the_k_point_eV": 0.94, "energies_of_other_net_spins_above_it_unrelaxed_with_64_sites_and_one_k_point_eV": {"2 μB": 1.18}}, "top_of_the_host's_phonon_bands_in_r²SCAN": "519 cm⁻¹, from the force constants of a perfect cell of 216 sites.", "local_modes": "In r²SCAN none was found about S#1, whose motion is shared among the host's own modes, or only weakly localised.", "light_atoms_in_r²SCAN": [{"atom": "S#1", "neighbours_Å": {"Si#2": 2.284, "Si#3": 2.284, "Si#4": 2.287}, "principal_axes": [{"axis": "0.68 -0.05 0.73", "force_constant_eV/Å²": 11.3, "own_wavenumber_cm⁻¹": 310, "quartiles_cm⁻¹": [210, 320, 360]}, {"axis": "-0.44 -0.82 0.36", "force_constant_eV/Å²": 11.1, "own_wavenumber_cm⁻¹": 307, "quartiles_cm⁻¹": [210, 310, 360]}, {"axis": "-0.58 0.57 0.58", "force_constant_eV/Å²": 3.01, "own_wavenumber_cm⁻¹": 160, "quartiles_cm⁻¹": [150, 160, 180]}]}], "own_wavenumber_of_S#1_along_its_stiffest_axis": {"by_method_with_64_sites_and_one_k_point_cm⁻¹": {"r²SCAN": 316, "HSE06": 325, "PBEsol": 306, "RPBE": 309}, "methods'_range_as_%_of_their_mean": 6.0}, "bonds_by_method_with_64_sites_and_one_k_point_Å": {"mean from S#1 to Si#2, Si#3 and Si#4": {"r²SCAN": 2.284, "HSE06": 2.281, "PBEsol": 2.292, "RPBE": 2.295}}, "host_crystal": {"primitive_cell_Å": ["0.0000 2.7221 -2.7221", "-2.7221 -2.7221 0.0000", "0.0000 2.7221 2.7221"], "supercell_matrices": {"216 sites": [[-3, -6, -3], [-3, 0, 3], [-3, 0, -3]], "64 sites": [[-2, -4, -2], [-2, 0, 2], [-2, 0, -2]]}}, "run_times": ["r²SCAN relaxation, force constants and local modes, in VASP, in the main cell (216 atoms): 1,255 s on 32 vCPUs (Intel Xeon).", "r²SCAN relaxation and displacements, in VASP, in the small cell (64 atoms): 220 s on 16 vCPUs (AMD EPYC).", "HSE06 relaxation and displacements, in VASP, in the small cell (64 atoms): 420 s on 16 vCPUs (AMD EPYC).", "PBEsol relaxation and displacements, in VASP, in the small cell (64 atoms): 115 s on 16 vCPUs (AMD EPYC).", "RPBE relaxation and displacements, in VASP, in the small cell (64 atoms): 100 s on 16 vCPUs (Intel Xeon).", "r²SCAN single point at another spin, in VASP, in the small cell (64 atoms): 50 s on 16 vCPUs (Intel Xeon)."]}